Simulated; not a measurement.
{"formula": "Sr3AgBiO6", "space_group": "R-3c", "property": "phonon spectrum", "method": {"name": "harmonic phonons by finite displacements in r²SCAN", "program": "The DFT code for the forces and phonopy 4.13 for the interpolation, with our own scripts for the force constants and sums", "known_error": "In our tests of r²SCAN on insulators without moments, the highest optical frequency at Γ, without any longitudinal shift, was typically 1.3% from the measured one (91 crystals) and the entropy at 298 K 1.2% (62), with nine in ten within about 6 and 4%, but one soft polar mode was 30% too low."}, "notes": ["The force constants are from frozen waves at 4 distinct wavevectors, on a superlattice that is at least 13 Å across.", "The LO–TO splitting is from Born charges and ε∞ found by perturbation theory with r²SCAN.", "The sums over the modes are given whether or not the crystal survives to each temperature, and leave out anharmonicity and thermal expansion.", "An instability between the calculated wavevectors could be missed, as could a weak one to a uniform strain.", "The Debye temperature is that of a Debye spectrum with the same mean frequency, and can lie far from the usual one, which rests on the sound waves.", "The dispersion's lines are in the reciprocal axes of the conventional cell, and run from Γ up to the wave that doubles the primitive cell. A point with * is interpolated, which is least sure for the lowest branches, and can make a real mode imaginary. At ζ = 0 the longitudinal modes have their shift for that direction.", "Wavevectors q are in the reciprocal axes of the conventional cell.", "The vibrations are calculated without spin–orbit coupling, which can shift them with such heavy atoms.", "The remaining notes are on the crystal's structure and ground state.", "r²SCAN puts Cu's and Ag's filled d levels too high, so such a compound's gap is typically 0.8 to 1.5 eV too narrow, and can close."], "structure": {"cell": {"a": 9.912, "c": 12.046}, "sites": [["Ag", "6a", 0, 0, 0.25], ["Sr", "18e", 0.3471, 0, 0.25], ["Bi", "6b", 0, 0, 0], ["O", "36f", 0.0297, 0.1893, 0.4013]], "relaxed_in": "r²SCAN", "starting_structure": "a guess, made by putting other elements into another crystal's structure, and relaxing or resizing it with learned potentials"}, "values": {"has_imaginary_modes": false, "highest_frequency_cm-1": 585, "optical_frequencies_at_gamma_cm-1": [45, 45, 49, 49, 85, 85, 90, 99, 102, 111, 111, 115, 116, 116, 128, 140, 142, 142, 146, 146, 151, 156, 156, 161, 173, 173, 176, 176, 184, 184, 184, 187, 208, 213, 213, 216, 250, 250, 266, 276, 296, 296, 315, 319, 319, 345, 345, 350, 350, 372, 383, 476, 487, 487, 489, 489, 510, 515, 515, 525, 525, 576, 581], "frequencies_at_zone_boundary_cm-1": {"q = (1/2, 0, 1/2)": [43, 43, 46, 46, 66, 66, 69, 69, 87, 87, 98, 98, 107, 107, 113, 113, 124, 124, 129, 129, 136, 136, 144, 144, 163, 163, 168, 168, 171, 171, 178, 178, 181, 181, 199, 199, 236, 236, 246, 246, 255, 255, 291, 291, 297, 297, 336, 336, 340, 340, 365, 365, 383, 383, 476, 476, 494, 494, 504, 504, 515, 515, 556, 556, 580, 580], "q = (0, 1/2, 1)": [44, 46, 47, 47, 63, 67, 67, 79, 82, 93, 93, 99, 108, 109, 112, 115, 122, 124, 134, 136, 137, 140, 142, 146, 149, 150, 159, 165, 167, 167, 176, 185, 187, 196, 196, 209, 217, 227, 246, 249, 263, 269, 276, 288, 302, 313, 314, 325, 334, 341, 361, 368, 386, 391, 451, 477, 488, 494, 506, 514, 519, 524, 548, 558, 579, 584], "q = (0, 0, 3/2)": [47, 47, 47, 47, 73, 73, 81, 81, 81, 81, 99, 99, 109, 109, 109, 109, 126, 126, 126, 126, 137, 137, 151, 151, 160, 160, 160, 160, 173, 173, 173, 173, 175, 175, 196, 196, 246, 246, 246, 246, 266, 266, 299, 299, 299, 299, 303, 303, 349, 349, 349, 349, 392, 392, 468, 468, 468, 468, 522, 522, 540, 540, 540, 540, 582, 582]}, "dispersion_cm-1": {"(ζ, 0, 0)": {"ζ = 0": [0, 0, 0, 45, 45, 49, 52, 85, 89, 90, 99, 102, 111, 111, 115, 116, 116, 128, 140, 142, 142, 146, 151, 153, 156, 156, 161, 173, 173, 176, 184, 184, 184, 187, 202, 208, 213, 214, 216, 250, 262, 266, 276, 296, 315, 319, 319, 334, 345, 345, 350, 372, 383, 398, 476, 487, 487, 489, 495, 510, 515, 525, 525, 573, 576, 581], "ζ = 3/4*": [44, 45, 46, 47, 62, 69, 71, 72, 84, 90, 95, 97, 101, 108, 113, 115, 125, 128, 132, 135, 136, 140, 144, 145, 149, 151, 154, 163, 165, 169, 172, 187, 190, 194, 197, 205, 220, 230, 246, 261, 264, 268, 277, 291, 296, 300, 314, 333, 340, 340, 358, 369, 386, 389, 455, 467, 486, 490, 505, 516, 528, 532, 545, 556, 579, 584], "ζ = 3/2": [44, 46, 47, 47, 63, 67, 67, 79, 82, 93, 93, 99, 108, 109, 112, 115, 122, 124, 134, 136, 137, 140, 142, 146, 149, 150, 159, 165, 167, 167, 176, 185, 187, 196, 196, 209, 217, 227, 246, 249, 263, 269, 276, 288, 302, 313, 314, 325, 334, 341, 361, 368, 386, 391, 451, 477, 488, 494, 506, 514, 519, 524, 548, 558, 579, 584]}, "(ζ, ζ, 0)": {"ζ = 0": [0, 0, 0, 45, 45, 49, 52, 85, 89, 90, 99, 102, 111, 111, 115, 116, 116, 128, 140, 142, 142, 146, 151, 153, 156, 156, 161, 173, 173, 176, 184, 184, 184, 187, 202, 208, 213, 214, 216, 250, 262, 266, 276, 296, 315, 319, 319, 334, 345, 345, 350, 372, 383, 398, 476, 487, 487, 489, 495, 510, 515, 525, 525, 573, 576, 581], "ζ = 1/3*": [41, 45, 46, 47, 51, 61, 74, 83, 83, 87, 100, 103, 109, 110, 112, 113, 116, 126, 127, 134, 139, 144, 145, 147, 150, 157, 164, 165, 168, 168, 173, 183, 188, 196, 200, 209, 211, 230, 247, 250, 255, 269, 271, 294, 301, 311, 324, 327, 334, 344, 356, 374, 381, 393, 456, 481, 489, 494, 502, 511, 519, 524, 543, 563, 578, 584], "ζ = 1/2": [44, 46, 47, 47, 63, 67, 67, 79, 82, 93, 93, 99, 108, 109, 112, 115, 122, 124, 134, 136, 137, 140, 142, 146, 149, 150, 159, 165, 167, 167, 176, 185, 187, 196, 196, 209, 217, 227, 246, 249, 263, 269, 276, 288, 302, 313, 314, 325, 334, 341, 361, 368, 386, 391, 451, 477, 488, 494, 506, 514, 519, 524, 548, 558, 579, 584]}, "(0, 0, ζ)": {"ζ = 0": [0, 0, 0, 45, 45, 49, 49, 85, 85, 92, 99, 102, 111, 111, 115, 116, 116, 129, 140, 142, 142, 146, 146, 151, 156, 156, 161, 173, 173, 176, 176, 184, 184, 187, 189, 208, 213, 213, 218, 250, 250, 276, 296, 296, 315, 319, 319, 345, 345, 350, 350, 370, 372, 383, 487, 487, 489, 489, 510, 515, 515, 525, 525, 567, 576, 581], "ζ = 3/4*": [41, 41, 46, 46, 62, 62, 69, 82, 88, 88, 93, 93, 101, 106, 109, 109, 112, 134, 134, 136, 137, 144, 144, 144, 150, 150, 156, 156, 170, 177, 177, 183, 190, 190, 193, 195, 235, 235, 244, 254, 254, 281, 285, 286, 286, 309, 309, 339, 339, 352, 362, 362, 384, 385, 463, 463, 492, 492, 506, 516, 516, 543, 543, 555, 579, 583], "ζ = 3/2": [47, 47, 47, 47, 73, 73, 81, 81, 81, 81, 99, 99, 109, 109, 109, 109, 126, 126, 126, 126, 137, 137, 151, 151, 160, 160, 160, 160, 173, 173, 173, 173, 175, 175, 196, 196, 246, 246, 246, 246, 266, 266, 299, 299, 299, 299, 303, 303, 349, 349, 349, 349, 392, 392, 468, 468, 468, 468, 522, 522, 540, 540, 540, 540, 582, 582]}}, "density_of_states": {"bin_width_cm-1": 40, "percent_of_modes": [1, 11, 13, 14, 14, 4, 6, 6, 7, 5, 0, 3, 7, 5, 4]}, "mean_frequency_cm-1": 245, "mean_frequency_by_element_cm-1": {"Ag": 82, "Sr": 134, "Bi": 159, "O": 342}, "debye_temperature_of_the_mean_frequency_K": 470, "widest_gap_cm-1": 53, "branch_groups": [{"branches": 54, "range_cm-1": [0, 398], "kinetic_energy_percent": {"O": 45, "Sr": 33, "Ag": 11, "Bi": 10}}, {"branches": 12, "range_cm-1": [451, 585], "kinetic_energy_percent": {"O": 96}}], "zero_point_energy_meV_per_atom": 45.6, "vibrational_free_energy_meV_per_atom": {"50 K": 45, "100 K": 42, "200 K": 26, "298 K": 1, "600 K": -116, "1000 K": -328}, "vibrational_entropy_J_per_K_mol_atoms": {"50 K": 3.2, "100 K": 9.5, "200 K": 20.3, "298 K": 28.4, "600 K": 44.5, "1000 K": 56.9}, "isochoric_heat_capacity_J_per_K_mol_atoms": {"50 K": 5.9, "100 K": 12.3, "200 K": 18.8, "298 K": 21.6, "600 K": 24.0, "1000 K": 24.6}, "isochoric_specific_heat_at_298_K_J_per_g_K": 0.351, "mean_on_site_force_constant_N_per_m": {"Ag": 63, "Sr": 106, "Bi": 484, "O": 130}, "rms_displacement_along_one_axis_at_298_K_Å": {"Ag": 0.149, "Sr": 0.088, "Bi": 0.065, "O": 0.102}, "rms_displacement_along_one_axis_at_0_K_Å": {"Ag": 0.051, "Sr": 0.041, "Bi": 0.027, "O": 0.063}, "rms_displacement_by_axis_at_298_K_Å": {"Ag": {"c": 0.073, "perpendicular to c": 0.174}, "Sr": {"c": 0.085, "perpendicular to c": 0.089}, "Bi": {"c": 0.063, "perpendicular to c": 0.067}, "O": {"c": 0.099, "perpendicular to c": 0.104}}}, "ground_state": {"method": "r²SCAN", "program": "dft", "energy_above_hull_meV_per_atom": 3, "magnetic_order": "none"}, "notes_on_the_results": {"notes": ["The optical frequencies at Γ are without the shift of the longitudinal modes, which takes none above the highest.", "The zone's boundary is listed only where a wave doubles the cell. The softest mode there has 82% of its kinetic energy on Ag and 13% on Sr, and moves the atoms mostly perpendicular to c. Ag moves furthest."]}, "run_times": {"this_property": ["r²SCAN single point (22 atoms, 128 k-points): 30 s on 4 vCPUs (AMD EPYC).", "r²SCAN single point, 56 runs: from 17 s (22 atoms, 128 k-points) to 1.8 min (44 atoms, 64 k-points) on 16 vCPUs (AMD EPYC), summing to 51 min.", "r²SCAN DFPT permittivity and Born charges with their ground state (22 atoms, 54 k-points, further k-points of its own for the field's response): 38 s on 16 vCPUs (AMD EPYC).", "phonopy, phonon spectrum and thermal properties from given force constants (22 atoms): 4 s on 4 vCPUs (AMD EPYC).", "phonopy, phonon density of states from given force constants (22 atoms): 2 s on 4 vCPUs (AMD EPYC).", "phonopy, phonon dispersion from given force constants (22 atoms): 2 s on 4 vCPUs (AMD EPYC).", "Together these used 14 vCPU-hours."]}}